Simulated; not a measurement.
{"series": "Adsorption of HNMe2 on bixbyite In₂O₃(111)", "what_changes": "how the surface is ended", "about": "These values are gathered from the members' own records, and the series may have further members that aren't given here. A pair of members is compared in the methods that have both. The methods disagree on it if two put it in opposite orders, each by more than any stated margin, and it's otherwise too close to tell if one is within that margin. Signs are counted likewise. A percentage is null where the mean size is within the margin. Agreement between methods doesn't show that they're right.", "quantities": [{"quantity": "adsorption energy, in eV", "methods_and_checks": ["Plane-wave PAW DFT, with one adsorbate in a periodic slab's cell. A learned potential proposed the poses, r²SCAN+rVV10 relaxed the best, and the other functionals took its lowest structure, which they relaxed again on metals and left as it was elsewhere, so another form may be lower in them. Each value is for the lowest structure found in which the adsorbate stays whole, counted from the clean slab and the free adsorbate, and is negative for binding. A member that reacted in every start, or in effect in its lowest structure, is missing. Reactions weren't searched for and no barrier was calculated, so a member with no remark on a lower product may be only metastable too. Members can also differ in their cell, as each one's coverage shows, and unlike surfaces in their slab's thickness and in how fully they're ended."], "members": [{"member": "bare bixbyite In₂O₃(111)", "note": "0.6 per nm²; N bonded to the surface's In at 2.33 Å", "r²SCAN+rVV10": -1.43, "rev-vdW-DF2": -1.21, "RPBE-D3": -1.13, "HSE06-D3": -1.39, "ωB97M-V": -1.43}, {"member": "fluorinated bixbyite In₂O₃(111), with 3.4 bridging F per nm²", "note": "0.6 per nm²; N bonded to the surface's In at 2.31 Å, hydrogen-bonded; its class is unchecked against measurements", "r²SCAN+rVV10": -1.6, "rev-vdW-DF2": -1.4, "RPBE-D3": -1.31, "HSE06-D3": -1.57, "ωB97M-V": -1.6}, {"member": "fluorinated bixbyite In₂O₃(111), with 10.1 F per nm²", "note": "0.6 per nm²; N bonded to the surface's In at 2.29 Å, hydrogen-bonded; its class is unchecked against measurements", "r²SCAN+rVV10": -1.81, "rev-vdW-DF2": -1.62, "RPBE-D3": -1.5, "HSE06-D3": -1.75, "ωB97M-V": -1.82}, {"member": "hydroxylated bixbyite In₂O₃(111), with 3.4 bridging OH per nm²", "note": "0.6 per nm²; N bonded to the surface's In at 2.35 Å, hydrogen-bonded; its class is unchecked against measurements", "r²SCAN+rVV10": -1.36, "rev-vdW-DF2": -1.17, "RPBE-D3": -1.11, "HSE06-D3": -1.34, "ωB97M-V": -1.36}], "agreement": {"margin": 0.05, "all methods": {"on_each_member's_sign": {"agree": 4, "disagree": 0}, "on_each_pair's_order": {"agree": 5, "disagree": 0, "too_close_to_tell": 1}}, "rev-vdW-DF2 against r²SCAN+rVV10": {"on_each_member's_sign": {"agree": 4, "disagree": 0}, "on_each_pair's_order": {"agree": 5, "disagree": 0, "too_close_to_tell": 1}, "mean_difference": 0.2, "mean_absolute_difference_as_percent_of_the_mean_size": 12.9, "mean_absolute_difference_in_changes_between_members_as_percent_of_their_mean_size": 6.6}, "RPBE-D3 against r²SCAN+rVV10": {"on_each_member's_sign": {"agree": 4, "disagree": 0}, "on_each_pair's_order": {"agree": 5, "disagree": 0, "too_close_to_tell": 1}, "mean_difference": 0.288, "mean_absolute_difference_as_percent_of_the_mean_size": 18.5, "mean_absolute_difference_in_changes_between_members_as_percent_of_their_mean_size": 12.5}, "HSE06-D3 against r²SCAN+rVV10": {"on_each_member's_sign": {"agree": 4, "disagree": 0}, "on_each_pair's_order": {"agree": 5, "disagree": 0, "too_close_to_tell": 1}, "mean_difference": 0.0375, "mean_absolute_difference_as_percent_of_the_mean_size": 2.4, "mean_absolute_difference_in_changes_between_members_as_percent_of_their_mean_size": 8.6}, "ωB97M-V against r²SCAN+rVV10": {"on_each_member's_sign": {"agree": 4, "disagree": 0}, "on_each_pair's_order": {"agree": 6, "disagree": 0}, "mean_difference": -0.0025, "mean_absolute_difference_as_percent_of_the_mean_size": 0.2, "mean_absolute_difference_in_changes_between_members_as_percent_of_their_mean_size": 2.0}}}]}